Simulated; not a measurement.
{"film": "amorphous InGaZnO₄", "defect": "an oxygen vacancy", "series": "Oxygen vacancies in amorphous InGaZnO₄, from site to site", "method": "Plane-wave PAW DFT in our DFT code, at the one k-point (¼, ¼, ¼) and at the film's own fixed lattice. r²SCAN found the structures, with the middle of a smooth cutoff at 330 eV in the searches and then at 540 eV. HSE06, DD-PBE0 and HISS are single points at those structures, at 510 eV. DD-PBE0 has 1/ε∞ = 0.276 of exact exchange, by the film's calculated ε∞, and HISS is a double range-separated hybrid. An even number of electrons was relaxed without spin, and then tested for a lower magnetic state in r²SCAN, but in the hybrids only at saddles with a narrow gap. \"HSE06, relaxed\" is no single point, but has each structure converged again in HSE06. At each charge DFT relaxed starting structures about the site, and for a full shell that stayed there a learned potential proposed more. The lowest form at the site was taken, which needn't be the lowest in the cell. Where hops were searched, it then settled, step by step, into any lower minimum that it reaches with its electrons kept, either over less than 0.2 eV or, if that minimum is no hop away, by a way no higher than its lowest hop. Values are for the settled form unless they say otherwise. A vacancy lies at that O site of the perfect film which is left over when all O are matched to those by the least movement, so it can move while trapped electrons stay on some of the same metals. An ionised one often settles at another site, and its main level then includes that move. Annealing, which wasn't done, would let an ionised one find lower sites and the glass close up further about it, and so raise its levels. A hop moves an O or H by over 1.5 Å to another site, or changes what an H is bonded to. It keeps any trapped electrons at every minimum and saddle on its way, and in r²SCAN has a barrier back of at least 0.15 eV. Its barrier is r²SCAN's highest saddle over the start, with no zero-point energy or correction for images. Where it has several, those within 0.1 eV of that one were tested too, and some lower ones, as where its prefactor is large. Its rate adds the waiting time over any of them that lengthens the wait by a quarter or more in some method. An untested one may still be the slowest. A rate is along that one way, and counts no time in any minimum but the start. A hop's end may fall further. A single hop may be undone, so these aren't the activation energies of diffusion. Climbing-image nudged elastic bands (NEBs) ran towards the likeliest neighbouring minima. A saddle was sought at each hump, and any that converged was relaxed down both sides, until saddles, or NEBs with no hump, joined the two ends, or a few rounds had run. The lowest hops found are given, with each sort of end in turn. Rates are from harmonic transition-state theory with quantum modes and no thermal expansion, times Skodje and Truhlar's tunnelling factor for a parabolic barrier. A prefactor is one saddle's rate divided by exp(−barrier/kT), so it includes the zero-point energy, which the barrier leaves out. Every method's rate has r²SCAN's prefactor, in which any other mode within 15 cm⁻¹ of zero counts as 15. The modes are the whole cell's, at the lower cutoff. Structures and charges are r²SCAN's. In, Ga and Zn count as bonded to O within 2.65, 2.35 and 2.5 Å, and to H within 2.45, 2.2 and 2.25. A bond to O is broken or made if it passes that by 0.15 Å on both sides. Coordinates are in Å from the O, the vacant site, the H or the middle of two H.", "film's_making": "The film is modelled by 8 cubic, periodic and stoichiometric cells of 168 atoms, with no surface and no hydrogen of their own. A learned potential cooled each from a melt, at 10 K/ps from 1,900 to 700 K, at no pressure. r²SCAN relaxed the cells to zero pressure, though a cube keeps a shear stress of about 1 GPa, and aged them: it put a vacancy (neutral, and +2) or a proton at each O, or a hydride beside each metal atom, relaxed, undid that and relaxed again, and kept any form that was over 0.04 eV lower with no O–O or metal–metal bond. A wider search can still find lower ones. A sputtered or ALD film isn't made so, and its structure may differ.", "known_errors": "At 34 sites r²SCAN's search was repeated with twice the effort and another seed. Of their 50 lowest barriers, 37 stayed within 0.05 eV. The rest moved by a median of 24%, and three several-fold, mostly as the defect began in another form. At the full cutoff and with opposite finite differences, 12 hops' r²SCAN prefactors moved by 0.08 of a decade (root mean square; 20%), but the harmonic approximation itself wasn't tested. Converged again in cells eight times as large, in r²SCAN at the lower cutoff, 61 barriers moved by 0.10 eV (root mean square; 12% of their mean), and most where the defect rearranges the film widely. Nine more had saddles whose filled level lay over r²SCAN's conduction edge or within 0.3 eV of it, and at least four of those ionised. Even with their electrons kept at the defect, the nine fell by 25% on average (17% in HSE06 at those structures), and two by over 75%. At the same structures, 31 r²SCAN barriers differed in VASP by 0.05 eV (root mean square; 6%). Against the RPA at the same structures, 36 barriers of defects with H were on average 12% lower in r²SCAN, and 7 to 8% in HSE06 and DD-PBE0, while HISS's scattered by 12%. For 24 of bare vacancies, the root mean square difference was 5% in HSE06 and DD-PBE0, 10% in r²SCAN and 14% in HISS. ", "lab_check": "We found no measured barrier or rate that is known to be this defect's, so these values are unchecked. Models of films' anneals and transistors' drift that were built on like calculations have missed their tests against measurements.", "cell": {"atoms": "In24 Ga24 Zn24 O96", "side_Å": 12.96, "film's_density_g/cm³": 5.84}, "site": "cell 4, site 102 (Ga2Zn2), an O that was chosen at random, apart from its cell's others", "charges": [{"charge": "+2", "start": {"vacant_O_site_in_the_perfect_film,_which_isn't_the_chosen_one": {"its_metals_(and_how_many_O_each_has)": "Ga at 1.84 Å (4 O), Zn at 1.89 Å (4 O), Ga at 1.93 Å (5 O)", "Bader_charge_e": -1.31, "electron's_potential_energy_over_the_mean_at_O_eV": 0.04}}, "search": "16 relaxations at neighbouring places, 51 NEBs and 50 saddles", "hops": [{"hop": "the vacancy moves", "saddles_on_the_way": 2, "film's_change": {"furthest_move": "O by 2.11 Å", "move_over_0.5_Å": "5 O, 2 Zn, 1 Ga and 1 In", "bonds_broken": "1 In–O, 3 Ga–O and 5 Zn–O", "bonds_made": "1 In–O, 2 Ga–O and 4 Zn–O"}, "saddle": {"its_unstable_mode_moves_most": "O", "moving_O's_metals": "Zn at 1.79 Å (3 O), Zn at 1.86 Å (4 O)", "atoms_within_3.5_Å_of_the_moving_O_xyz": "O 0.00 0.00 0.00; Zn -0.38 -1.52 0.88; Zn 0.28 1.37 1.23; Zn 2.56 -1.10 0.24; O -1.27 2.42 0.64; Ga -2.54 1.22 0.23; O 1.31 -2.54 0.37; O -2.67 0.20 1.83; O 0.11 1.11 3.23; O 3.26 0.08 -1.03; O 1.76 2.63 1.42", "imaginary_wavenumber_cm⁻¹": 156}, "end": {"metals_about_the_emptied_site": "GaZn3"}, "end_over_the_start_eV": {"r²SCAN": 0.27, "HSE06": 0.32, "DD-PBE0": 0.34, "HISS": 0.39, "HSE06, relaxed": 0.31}, "barrier_eV": {"r²SCAN": 0.7, "HSE06": 0.78, "DD-PBE0": 0.81, "HISS": 0.88, "HSE06, relaxed": 0.78}, "barrier's_range_across_methods": {"eV": 0.18, "percent_of_their_mean": 22}, "zero-point_change_eV": -0.06, "rates": {"100 °C": {"prefactor_THz": 400.0, "log10_of_the_rate_per_second": {"r²SCAN": 5.1, "HSE06": 4.1, "DD-PBE0": 3.6, "HISS": 2.7, "HSE06, relaxed": 4.1}, "range_in_decades": 2.4}, "250 °C": {"prefactor_THz": 350.0, "log10_of_the_rate_per_second": {"r²SCAN": 7.8, "HSE06": 7.0, "DD-PBE0": 6.7, "HISS": 6.1, "HSE06, relaxed": 7.0}, "range_in_decades": 1.7}, "400 °C": {"prefactor_THz": 330.0, "log10_of_the_rate_per_second": {"r²SCAN": 9.3, "HSE06": 8.7, "DD-PBE0": 8.4, "HISS": 7.9, "HSE06, relaxed": 8.7}, "range_in_decades": 1.3}}}, {"hop": "the vacancy moves", "saddles_on_the_way": 2, "at_the_highest": "a rearrangement on the way", "film's_change": {"furthest_move": "O by 1.57 Å", "move_over_0.5_Å": "5 O, 1 In and 2 Zn", "bonds_broken": "1 In–O, 1 Ga–O and 2 Zn–O", "bonds_made": "1 In–O, 1 Ga–O and 3 Zn–O"}, "saddle": {"its_unstable_mode_moves_most": "O", "moving_O's_metals": "Ga at 1.81 Å (4 O), Zn at 1.87 Å (4 O)", "atoms_within_3.5_Å_of_the_moving_O_xyz": "O 0.00 0.00 0.00; Ga -1.70 -0.37 -0.48; Zn 0.85 -0.85 1.43; Ga -1.39 1.92 1.15; O -2.23 1.46 -0.50; O -2.58 -0.94 1.04; O 2.12 0.32 2.40; O 0.06 3.00 1.31; O -1.44 0.98 2.79; O -2.39 -1.22 -1.94; O 2.52 -1.93 1.06; Zn 1.83 -1.15 -2.55; Zn -1.59 -2.40 1.74; Zn 1.42 2.12 2.27; O 0.10 -2.29 2.61", "imaginary_wavenumber_cm⁻¹": 128}, "end": {"metals_about_the_emptied_site": "InGaZn2"}, "end_over_the_start_eV": {"r²SCAN": 0.53, "HSE06": 0.49, "DD-PBE0": 0.48, "HISS": 0.43, "HSE06, relaxed": 0.48}, "barrier_eV": {"r²SCAN": 0.75, "HSE06": 0.71, "DD-PBE0": 0.71, "HISS": 0.69, "HSE06, relaxed": 0.7}, "barrier's_range_across_methods": {"eV": 0.06, "percent_of_their_mean": 9}, "zero-point_change_eV": -0.01, "rates": {"100 °C": {"prefactor_THz": 26.0, "log10_of_the_rate_per_second": {"r²SCAN": 3.3, "HSE06": 3.9, "DD-PBE0": 3.8, "HISS": 4.1, "HSE06, relaxed": 3.9}, "range_in_decades": 0.8}, "250 °C": {"prefactor_THz": 26.0, "log10_of_the_rate_per_second": {"r²SCAN": 6.2, "HSE06": 6.6, "DD-PBE0": 6.6, "HISS": 6.8, "HSE06, relaxed": 6.6}, "range_in_decades": 0.6}, "400 °C": {"prefactor_THz": 27.0, "log10_of_the_rate_per_second": {"r²SCAN": 7.8, "HSE06": 8.1, "DD-PBE0": 8.1, "HISS": 8.3, "HSE06, relaxed": 8.2}, "range_in_decades": 0.5}}}, {"hop": "the vacancy moves", "saddles_on_the_way": 2, "film's_change": {"furthest_move": "O by 1.65 Å", "move_over_0.5_Å": "6 O, 2 Zn and 2 Ga", "bonds_broken": "1 Ga–O and 6 Zn–O", "bonds_made": "5 Zn–O"}, "saddle": {"its_unstable_mode_moves_most": "O", "moving_O's_metals": "Ga at 1.83 Å (4 O), Zn at 1.91 Å (4 O), Ga at 2.15 Å (5 O)", "atoms_within_3.5_Å_of_the_moving_O_xyz": "O 0.00 0.00 0.00; Ga -0.08 0.09 -1.83; Zn 0.11 -1.76 0.75; Ga 0.33 2.10 0.32; O -0.29 1.94 -1.58; O 0.43 1.43 2.12; Zn -2.86 -0.78 0.10; O -0.05 -2.72 -1.19; Ga -1.20 0.77 2.64; Zn 2.73 -0.43 1.20; O 1.42 -0.50 -2.78; O 1.79 -1.91 1.77; O -2.51 -0.40 1.96; O -1.31 -0.62 -3.08; Zn -2.28 2.53 -0.75", "imaginary_wavenumber_cm⁻¹": 91}, "end": {"metals_about_the_emptied_site": "GaZn2"}, "end_over_the_start_eV": {"r²SCAN": 0.7, "HSE06": 0.76, "DD-PBE0": 0.79, "HISS": 0.91, "HSE06, relaxed": 0.75}, "barrier_eV": {"r²SCAN": 0.97, "HSE06": 1.12, "DD-PBE0": 1.16, "HISS": 1.33, "HSE06, relaxed": 1.11}, "barrier's_range_across_methods": {"eV": 0.36, "percent_of_their_mean": 32}, "zero-point_change_eV": -0.08, "rates": {"100 °C": {"prefactor_THz": 320.0, "log10_of_the_rate_per_second": {"r²SCAN": 1.4, "HSE06": -0.6, "DD-PBE0": -1.2, "HISS": -3.5, "HSE06, relaxed": -0.5}, "range_in_decades": 4.9}, "250 °C": {"prefactor_THz": 240.0, "log10_of_the_rate_per_second": {"r²SCAN": 5.0, "HSE06": 3.6, "DD-PBE0": 3.2, "HISS": 1.5, "HSE06, relaxed": 3.7}, "range_in_decades": 3.5}, "400 °C": {"prefactor_THz": 210.0, "log10_of_the_rate_per_second": {"r²SCAN": 7.1, "HSE06": 5.9, "DD-PBE0": 5.6, "HISS": 4.3, "HSE06, relaxed": 6.0}, "range_in_decades": 2.7}}}]}, {"charge": "0", "start": {"vacant_O_site_in_the_perfect_film": {"its_metals_(and_how_many_O_each_has)": "Ga at 1.88 Å (4 O), Zn at 1.94 Å (4 O), Zn at 2.07 Å (4 O), Ga at 2.08 Å (5 O)", "Bader_charge_e": -1.31, "electron's_potential_energy_over_the_mean_at_O_eV": -0.59}, "trapped_electrons": {"of_the_highest_filled_level": "Zn with 2 O has 20% (and gains 0.52 e), Ga with 3 O has 18% (and gains 0.66 e)", "closest_of_those_metals": "Zn–Ga at 2.49 Å, against 3.28 in the perfect film"}}, "search": "13 relaxations at neighbouring places, 12 NEBs and 14 saddles", "ionising": "It can give electrons to the conduction band. In r²SCAN the lowest such way found has its top 0.66 eV over the start. That is only an upper bound, and has no rate, since the band lies well over its true edge at this k-point. That way is lower than any hop that was found at this charge, so in r²SCAN it would probably ionise first.", "hops": [{"hop": "the vacancy moves", "saddles_on_the_way": 1, "film's_change": {"furthest_move": "O by 3.25 Å", "move_over_0.5_Å": "3 O", "bonds_broken": "2 In–O and 2 Zn–O", "bonds_made": "2 Ga–O and 1 Zn–O"}, "saddle": {"its_unstable_mode_moves_most": "O", "moving_O's_metals": "Zn at 1.82 Å (3 O), Zn at 1.90 Å (4 O)", "atoms_within_3.5_Å_of_the_moving_O_xyz": "O 0.00 0.00 0.00; Zn -0.43 0.25 1.75; Zn 1.57 0.84 -0.66; O 0.38 1.88 -1.90; Ga 2.11 -1.78 0.58; O -1.40 -0.75 -2.37; In -1.77 2.17 -0.97; O -1.74 -1.10 2.13; Ga -0.20 0.47 -2.93; O 0.90 1.09 2.79; O 1.75 -0.41 -2.59; In -2.92 -1.19 0.44; O 0.32 -3.18 -1.30", "imaginary_wavenumber_cm⁻¹": 272}, "end": {"trapped_electrons": {"of_the_highest_filled_level": "In with 3 O has 19% (and gains 0.63 e), Zn with 3 O has 18% (and gains 0.41 e)", "closest_of_those_metals": "In–Zn at 2.80 Å, against 3.50 in the perfect film"}, "metals_about_the_emptied_site": "In2Zn"}, "end_over_the_start_eV": {"r²SCAN": -0.67, "HSE06": -0.7, "DD-PBE0": -0.69, "HISS": -0.6, "HSE06, relaxed": -0.7}, "barrier_eV": {"r²SCAN": 2.28, "HSE06": 2.63, "DD-PBE0": 2.81, "HISS": 3.28, "HSE06, relaxed": 2.63}, "barrier's_range_across_methods": {"eV": 0.99, "percent_of_their_mean": 36}, "zero-point_change_eV": -0.1, "rates": {"100 °C": {"prefactor_THz": 5500.0, "log10_of_the_rate_per_second": {"DD-PBE0": -22.2, "HISS": -28.5}, "range_in_decades": 6.3}, "250 °C": {"prefactor_THz": 3900.0, "log10_of_the_rate_per_second": {"DD-PBE0": -11.4, "HISS": -16.0}, "range_in_decades": 4.5}, "400 °C": {"prefactor_THz": 3300.0, "log10_of_the_rate_per_second": {"DD-PBE0": -5.5, "HISS": -9.0}, "range_in_decades": 3.5}}, "notes": ["At the saddle, in r²SCAN, HSE06 and relaxed HSE06, the highest filled level lies over the conduction edge or within 0.3 eV of it, so in a larger cell the band may take its electrons.", "Its prefactor is unusually large, as the modes are much softer at the saddle. The harmonic rate may be too high."]}]}], "note_on_the_runs": "A run of rough relaxations has up to four, with the time of all and the steps of the longest.", "run_times": ["rough r²SCAN relaxations of a search, in our DFT code, 10 runs (167 atoms): 46 to 545 s each on 8 vCPUs (AMD EPYC).", "rough r²SCAN bands, with their saddles and descents, in our DFT code, 63 runs (167 atoms): 117 to 1,757 s each on 8 vCPUs (AMD EPYC, Intel Xeon).", "r²SCAN saddle search and single point, in our DFT code, 5 runs (167 atoms): 248 to 505 s each on 8 vCPUs (AMD EPYC).", "single points in HSE06, DD-PBE0, HISS, with the search for lower states, in our DFT code, 8 runs (167 atoms): 38 to 130 s each on one H200.", "HSE06 saddle search and single point, in our DFT code, 4 runs (167 atoms): 28 to 34 s each on one H200.", "r²SCAN relaxation and single point, in our DFT code, 4 runs (167 atoms): 192 to 290 s each on 8 vCPUs (AMD EPYC).", "HSE06 relaxation and single point, in our DFT code, 4 runs (167 atoms): 20 to 29 s each on one H200.", "the whole cell's rough r²SCAN force constants, by finite differences, in our DFT code, 6 runs (167 atoms): 161 to 189 s each on one H200.", "the whole cell's rough r²SCAN force constants, by finite differences, in our DFT code (167 atoms): 194 s on one H100.", "single points in r²SCAN, HSE06, DD-PBE0, HISS, with the search for lower states, in our DFT code, 2 runs (167 atoms): 60 to 80 s each on one H100."]}